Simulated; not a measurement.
{"title": "Diffusion of Nb through Mo₃Si, as an interstitial", "series": ["Guests in Mo₃Si, between the sites", "Nb in silicides, between the sites"], "method": "Plane-wave PAW DFT in our DFT code, in a neutral periodic cell of the ideal crystal, of fixed size, at 0 K, with no zero-point energy or spin–orbit coupling. The learned potential PET-MAD-S 1.6 proposed starting structures, and gives none of the values. r²SCAN relaxed them with quicker settings: a 2×2×2 k-mesh, a smearing of 0.2 eV, coarser grids, larger cores for a host's late metals, and plane waves that fade out around 390 eV. r²SCAN's energies are single points at those structures, on a 5×5×5 mesh (interpolated from a coarser one) with that cutoff at 450 eV and a search for lower electronic and magnetic states, and are extrapolated from a smearing of 0.1 eV to none. PBEsol, RPBE and optB86b-vdW gave single points on the coarse mesh, with spin only where r²SCAN has moments and with those structures stretched to each one's own lattice, and take r²SCAN's correction for the mesh.", "search": "The potential found 17 forms and tried 103 paths between them. r²SCAN then made 27 relaxations, screened the saddles that could matter by single points, and made 14 climbing-image elastic bands, from bent starts. No saddle's vibrations were calculated. The search lets the guest push out a host atom that stays near, but adds no other defect to the ideal crystal. This is diffusion through the perfect lattice, while in a real film grain boundaries are often much faster.", "definitions": "The migration barrier is the highest saddle of the lowest path found on which the guest can travel without end, over the defect's lowest form. The highest saddle over the guest's own element is the solution energy plus the barrier. The guest comes from body-centred cubic Nb. A relaxation volume is by how much the defect would swell a free crystal, and directions are on the conventional cell's three axes.", "known_errors": "Interstitials' barriers in compounds haven't been checked against measurements. In tests, a final mesh 1.6 times as dense moved 9 barriers by 0.01 eV on average (0.4% of their size, and 0.03 eV at most), and 21 vacancies' formation energies by 0.03 eV on average (1.4% of their size, and 0.13 eV at most). Cells of twice the size moved 14 barriers by 0.09 eV on average (3.0% of their size, and 0.39 eV at most), and 12 vacancies' formation energies by 0.07 eV on average (2.3% of their size, and 0.29 eV at most). VASP in our DFT code's place moved 7 barriers by 0.01 eV on average (0.3% of their size, and 0.02 eV at most), and 4 vacancies' formation energies by 0.01 eV on average (0.3% of their size, and 0.02 eV at most). The search can miss a lower path or form. Of 53 routes that a test searched again, twice as hard and with other potentials, 4 ended with a saddle or a resting form over 0.1 eV lower, and 2 with one that much higher, by up to 23% of the barrier. ", "host": {"name": "Mo₃Si", "structure": "Cr₃Si type (A15)", "space_group": "Pm-3n (223)", "r²SCAN lattice constants, Å": [4.884, 4.884, 4.884], "r²SCAN bulk modulus, GPa": 264, "supercell": "128 sites, at least 13.81 Å from their images", "formation energy, eV per atom": {"r²SCAN": -0.33, "PBEsol": -0.37, "RPBE": -0.31, "optB86b-vdW": -0.31}, "r²SCAN mean Bader charges, e": {"Mo": 0.21, "Si": -0.62}, "r²SCAN chemical potentials, in eV from the pure elements'": {"Mo-rich": {"Mo": 0.0, "Si": -1.32}, "Si-rich": {"Mo": -0.44, "Si": 0.0}}}, "values": {"migration barrier, eV": {"PBEsol": 1.56, "RPBE": 1.56, "optB86b-vdW": 1.55}, "solution energy, eV": {"r²SCAN": 7.39, "PBEsol": 7.33, "RPBE": 6.83, "optB86b-vdW": 6.99}, "highest saddle over the guest's own element, eV": {"r²SCAN": 9.08, "PBEsol": 8.89, "RPBE": 8.39, "optB86b-vdW": 8.54}, "directions": "That barrier is for travel in all three dimensions.", "with the guest never resting on a host atom's site": {"lowest such form over the lowest of all, eV": {"PBEsol": 1.03, "RPBE": 1.05, "optB86b-vdW": 1.03}, "migration barrier from that form, eV": {"r²SCAN": 0.97, "PBEsol": 0.99, "RPBE": 0.95, "optB86b-vdW": 0.98}}}, "rates": {"about": "Each is log₁₀ of a rate in s⁻¹, as ν exp(−E/kT) with that functional's energy. ν is 3.7 THz, the frequency in a sine-shaped well of the limiting hop's r²SCAN height, length and mass. That leaves out the entropy and the number of equivalent hops, which can add two or more decades, and an error of 0.1 eV is 0.75 decades at 400 °C.", "one interstitial's passages over the highest saddle": {"100 °C": {"r²SCAN": -10.3, "PBEsol": -8.5, "RPBE": -8.5, "optB86b-vdW": -8.4}, "400 °C": {"r²SCAN": -0.1, "PBEsol": 0.9, "RPBE": 0.9, "optB86b-vdW": 1.0}, "800 °C": {"r²SCAN": 4.6, "PBEsol": 5.2, "RPBE": 5.2, "optB86b-vdW": 5.3}}}, "the lowest form, in r²SCAN": {"form": "The guest is on a site of Mo, 0.03 Å from its centre. An atom of Mo (2.8 Å from the guest) lies off the sites, 2.28 Å from an atom of Si.", "guest's nearest atoms' distances, Å": {"Mo": [2.47, 2.56, 2.81, 2.97, 3.0, 3.0, 3.01, 3.04, 3.07, 3.08], "Si": [2.77, 2.79, 2.81, 2.9]}, "guest's Bader charge, e": 0.85, "guest's Bader volume, Å³": 13.5, "guest's moment, μB": 0.0, "relaxation volume, Å³": 28.0, "atoms around the guest (x y z from it, Å)": "Mo -0.01 -0.01 -2.47; Mo 0.49 -0.29 2.50; Si 0.00 -2.47 -1.26; Si 0.03 2.45 -1.34; Si 2.58 -0.01 1.13; Mo -1.44 0.99 2.21; Si -2.75 -0.31 0.87; Mo 1.22 2.43 1.20; Mo 2.44 1.22 -1.25; Mo -1.20 -2.49 1.18; Mo 2.44 -1.25 -1.25; Mo -2.46 1.24 -1.29; Mo 1.26 -2.54 1.17; Mo -2.45 -1.26 -1.37; Mo -1.16 2.91 0.90"}, "the highest saddle, in r²SCAN": {"on a hop in which": "an atom of Mo moves 1.32 Å and the guest moves 1.29 Å", "guest's nearest atoms' distances, Å": {"Mo": [2.19, 2.45, 2.45, 2.7, 2.7], "Si": [2.49, 2.49]}, "guest's Bader charge, e": 0.35, "guest's Bader volume, Å³": 13.4, "guest's moment, μB": 0.0, "relaxation volume, Å³": 28.1, "atoms around the guest (x y z from it, Å)": "Mo 1.54 -1.55 0.00; Mo -1.95 0.41 -1.43; Mo -0.41 1.95 1.43; Si 0.91 1.88 -1.36; Si -1.88 -0.91 1.37; Mo 0.79 -0.78 -2.46; Mo 0.78 -0.80 2.46; Mo -1.72 -2.02 -1.25; Mo 2.02 1.72 1.25"}, "path": {"about": "Energies here are r²SCAN's with the quicker settings, over form A, which is the lowest with the final ones. These hops can be repeated without end, and each round advances the guest by 2.82 Å along [1 -1 1] on average.", "forms": {"A": {"energy, eV": 0.0, "form": "The guest is on a site of Mo, 0.03 Å from its centre. An atom of Mo (2.8 Å from the guest) lies off the sites, 2.28 Å from an atom of Si."}, "B": {"energy, eV": 0.06, "form": "The guest is on a site of Mo, 0.03 Å from its centre. An atom of Mo (3.5 Å from the guest) lies off the sites, 2.28 Å from an atom of Si."}, "C": {"energy, eV": 0.77, "form": "The guest is on a site of Mo, 0.48 Å from its centre. An atom of Mo (2.4 Å from the guest) lies off the sites, 2.27 Å from an atom of Si."}, "D": {"energy, eV": 1.13, "form": "The guest lies off the sites, 1.72 Å from the nearest."}, "E": {"energy, eV": 0.11, "form": "The guest is on a site of Mo, 0.04 Å from its centre. An atom of Mo (3.1 Å from the guest) lies off the sites, 2.28 Å from an atom of Si."}}, "hops": [{"from": "A", "to": "B", "in which": "an atom of Mo moves 1.27 Å and an atom of Mo moves 1.24 Å", "top, eV": 0.66}, {"from": "B", "to": "C", "in which": "an atom of Mo moves 1.88 Å", "top, eV": 1.18}, {"from": "C", "to": "D", "in which": "an atom of Mo moves 1.32 Å and the guest moves 1.29 Å", "top, eV": 1.66}, {"from": "D", "to": "C", "in which": "an atom of Mo moves 1.32 Å and the guest moves 1.29 Å", "top, eV": 1.66}, {"from": "C", "to": "B", "in which": "an atom of Mo moves 1.88 Å", "top, eV": 1.18}, {"from": "B", "to": "A", "in which": "an atom of Mo moves 1.27 Å and an atom of Mo moves 1.24 Å", "top, eV": 0.66}, {"from": "A", "to": "E", "in which": "an atom of Mo moves 1.26 Å and an atom of Mo moves 1.25 Å", "top, eV": 0.63}, {"from": "E", "to": "A", "in which": "an atom of Mo moves 0.71 Å", "top, eV": 0.18}]}, "run_times": ["r²SCAN relaxation of the perfect supercell, in our DFT code (128 atoms): 153 s on 16 vCPUs (Intel Xeon).", "r²SCAN single points at the full cutoff, on the fine mesh with a search for lower electronic states, and on the coarse mesh, in our DFT code, 6 runs (128 to 129 atoms): 41 to 46 s each on one H100.", "single points in PBEsol, RPBE, optB86b-vdW, in our DFT code, 2 runs (128 to 129 atoms): 12 to 33 s each on one H100.", "relaxations of a reference crystal or molecule in each functional, in our DFT code, 8 runs (1 to 8 atoms): 4 to 21 s each on 8 vCPUs (AMD EPYC).", "a search for forms and paths with the learned potential PET-MAD-S 1.6, which only proposes structures, 2 runs (129 atoms): 1,697 to 4,584 s each on 8 vCPUs (AMD EPYC, Intel Xeon).", "a stretch of the search for the lowest path, which is many r²SCAN relaxations and elastic bands, in our DFT code (129 atoms): 756 s on one H100."]}